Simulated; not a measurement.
{"film": "amorphous In–Ga–Zn oxide (In:Ga:Zn = 1:3:2)", "defect": "one H in an oxygen vacancy", "series": "Single H atoms in oxygen vacancies in amorphous In–Ga–Zn oxide (In:Ga:Zn = 1:3:2), from site to site", "method": "Plane-wave PAW DFT in our DFT code, at the one k-point (¼, ¼, ¼) and at the film's own fixed lattice. r²SCAN found the structures, with the middle of a smooth cutoff at 330 eV in the searches and then at 540 eV. HSE06, DD-PBE0 and HISS are single points at those structures, at 510 eV. DD-PBE0 has 1/ε∞ = 0.294 of exact exchange, by the film's calculated ε∞, and HISS is a double range-separated hybrid. An even number of electrons was relaxed without spin, and then tested for a lower magnetic state in r²SCAN, but in the hybrids only at saddles with a narrow gap. \"HSE06, relaxed\" is no single point, but has each structure converged again in HSE06. At each charge DFT relaxed starting structures about the site, and for a full shell that stayed there a learned potential proposed more. The lowest form at the site was taken, which needn't be the lowest in the cell. Where hops were searched, it then settled, step by step, into any lower minimum that it reaches with its electrons kept, either over less than 0.2 eV or, if that minimum is no hop away, by a way no higher than its lowest hop. Values are for the settled form unless they say otherwise. Only forms with the H on metal were searched, and a hydroxyl beside trapped electrons may lie lower. Further electrons count as the defect's if a metal within 4.2 Å of the H has a good share of them, so their trap may be a new bond beside it. Some starts at −1 moved metals or an O by 1 to 3 Å to make room for one, and how fast such a form arises is unknown. The learned potential followed up only the first round of those starts, and only where that gave a new or lower form. A hop moves an O or H by over 1.5 Å to another site, or changes what an H is bonded to. It keeps any trapped electrons at every minimum and saddle on its way, and in r²SCAN has a barrier back of at least 0.15 eV. Its barrier is r²SCAN's highest saddle over the start, with no zero-point energy or correction for images. Where it has several, those within 0.1 eV of that one were tested too, and some lower ones, as where its prefactor is large. Its rate adds the waiting time over any of them that lengthens the wait by a quarter or more in some method. An untested one may still be the slowest. A rate is along that one way, and counts no time in any minimum but the start. A hop's end may fall further. A single hop may be undone, so these aren't the activation energies of diffusion. Climbing-image nudged elastic bands (NEBs) ran towards the likeliest neighbouring minima. A saddle was sought at each hump, and any that converged was relaxed down both sides, until saddles, or NEBs with no hump, joined the two ends, or a few rounds had run. The lowest hops found are given, with each sort of end in turn. Rates are from harmonic transition-state theory with quantum modes and no thermal expansion, times Skodje and Truhlar's tunnelling factor for a parabolic barrier. A prefactor is one saddle's rate divided by exp(−barrier/kT), so it includes the zero-point energy, which the barrier leaves out. Every method's rate has r²SCAN's prefactor, in which any other mode within 15 cm⁻¹ of zero counts as 15. The modes are the whole cell's, at the lower cutoff. Structures and charges are r²SCAN's. In, Ga and Zn count as bonded to O within 2.65, 2.35 and 2.5 Å, and to H within 2.45, 2.2 and 2.25. A bond to O is broken or made if it passes that by 0.15 Å on both sides. Coordinates are in Å from the O, the vacant site, the H or the middle of two H.", "film's_making": "The film is modelled by 8 cubic, periodic and stoichiometric cells of 168 atoms, with no surface and no hydrogen of their own. A learned potential cooled each from a melt, at 10 K/ps from 1,900 to 700 K, at no pressure. r²SCAN relaxed the cells to zero pressure, though a cube keeps a shear stress of about 1 GPa, and aged them: it put a vacancy (neutral, and +2) or a proton at each O, or a hydride beside each metal atom, relaxed, undid that and relaxed again, and kept any form that was over 0.04 eV lower with no O–O or metal–metal bond. A wider search can still find lower ones. A sputtered or ALD film isn't made so, and its structure may differ.", "known_errors": "At 34 sites r²SCAN's search was repeated with twice the effort and another seed. Of their 50 lowest barriers, 37 stayed within 0.05 eV. The rest moved by a median of 24%, and three several-fold, mostly as the defect began in another form. At the full cutoff and with opposite finite differences, 12 hops' r²SCAN prefactors moved by 0.08 of a decade (root mean square; 20%), but the harmonic approximation itself wasn't tested. Converged again in cells eight times as large, in r²SCAN at the lower cutoff, 61 barriers moved by 0.10 eV (root mean square; 12% of their mean), and most where the defect rearranges the film widely. Nine more had saddles whose filled level lay over r²SCAN's conduction edge or within 0.3 eV of it, and at least four of those ionised. Even with their electrons kept at the defect, the nine fell by 25% on average (17% in HSE06 at those structures), and two by over 75%. At the same structures, 31 r²SCAN barriers differed in VASP by 0.05 eV (root mean square; 6%). Against the RPA at the same structures, 36 barriers of defects with H were on average 12% lower in r²SCAN, and 7 to 8% in HSE06 and DD-PBE0, while HISS's scattered by 12%. For 24 of bare vacancies, the root mean square difference was 5% in HSE06 and DD-PBE0, 10% in r²SCAN and 14% in HISS.", "lab_check": "We found no measured barrier or rate that is known to be this defect's, so these values are unchecked. Models of films' anneals and transistors' drift that were built on like calculations have missed their tests against measurements.", "cell": {"atoms": "In12 Ga36 Zn24 O96", "side_Å": 12.92, "film's_density_g/cm³": 5.48}, "site": "cell 4, site 126 (InGaZn2), an O that was chosen at random, apart from its cell's others", "charges": [{"charge": "+1", "start": {"vacant_O_site_in_the_perfect_film": {"its_metals_(and_how_many_O_each_has)": "Ga at 1.86 Å (4 O), Zn at 2.00 Å (4 O), Zn at 2.13 Å (4 O), In at 2.27 Å (5 O)", "Bader_charge_e": -1.3, "electron's_potential_energy_over_the_mean_at_O_eV": -0.35}, "hydrogen_is": "H on metal", "hydrogen": [{"nearest_O_Å": 2.458, "its_metals": "Zn at 1.67 Å (3 O), Ga at 2.01 Å (4 O), In at 2.12 Å (4 O)", "Bader_charge_e": -0.47}]}, "search": "36 relaxations at neighbouring places, 26 NEBs and 33 saddles", "ionising": "It can give electrons to the conduction band, as it becomes a hydroxyl. In r²SCAN the lowest such way found has its top 1.84 eV over the start. That is only an upper bound, and has no rate, since the band lies well over its true edge at this k-point.", "hops": [{"hop": "H moves among the metals", "saddles_on_the_way": 1, "H_moves_Å": [2.51], "film's_change": {"furthest_move": "O by 2.30 Å", "move_over_0.5_Å": "4 O and 1 Zn", "bonds_broken": "1 Ga–O and 3 Zn–O", "bonds_made": "1 In–O, 2 Ga–O and 3 Zn–O"}, "saddle": {"its_unstable_mode_moves_most": "H", "hydrogen": [{"nearest_O_Å": 2.356, "its_metals": "Zn at 1.76 Å (4 O), Ga at 1.90 Å (4 O)", "Bader_charge_e": -0.48}], "atoms_within_3.5_Å_of_the_moving_H_xyz": "H 0.00 0.00 0.00; Zn -0.03 -0.27 1.74; Ga 0.61 -1.66 -0.69; Ga -2.11 -0.28 -0.59; O -2.02 0.26 1.18; O 1.08 -1.85 1.14; O 1.64 -0.48 -1.73; O -1.23 -1.89 -0.96; O 0.45 2.47 -0.15; O 1.14 1.33 2.47; In -1.25 2.62 1.02; O -2.34 1.18 -1.64; Zn 3.10 -0.13 -0.50; Ga 1.83 2.45 1.05", "imaginary_wavenumber_cm⁻¹": 80}, "end": {"hydrogen_is": "H on metal", "hydrogen": [{"nearest_O_Å": 2.599, "its_metals": "Zn at 1.67 Å (3 O), Ga at 1.72 Å (3 O)", "Bader_charge_e": -0.48}]}, "end_over_the_start_eV": {"r²SCAN": 0.73, "HSE06": 0.84, "DD-PBE0": 0.88, "HISS": 0.99, "HSE06, relaxed": 0.84}, "barrier_eV": {"r²SCAN": 1.12, "HSE06": 1.17, "DD-PBE0": 1.2, "HISS": 1.29, "HSE06, relaxed": 1.17}, "barrier's_range_across_methods": {"eV": 0.18, "percent_of_their_mean": 15}, "zero-point_change_eV": -0.03, "rates": {"100 °C": {"prefactor_THz": 24.0, "log10_of_the_rate_per_second": {"r²SCAN": -1.7, "HSE06": -2.5, "DD-PBE0": -2.9, "HISS": -4.1, "HSE06, relaxed": -2.5}, "range_in_decades": 2.4, "H's_rate_over_D's": 1.0}, "250 °C": {"prefactor_THz": 22.0, "log10_of_the_rate_per_second": {"r²SCAN": 2.6, "HSE06": 2.0, "DD-PBE0": 1.8, "HISS": 0.9, "HSE06, relaxed": 2.0}, "range_in_decades": 1.7, "H's_rate_over_D's": 1.0}, "400 °C": {"prefactor_THz": 22.0, "log10_of_the_rate_per_second": {"r²SCAN": 5.0, "HSE06": 4.6, "DD-PBE0": 4.3, "HISS": 3.7, "HSE06, relaxed": 4.5}, "range_in_decades": 1.3, "H's_rate_over_D's": 1.0}}}, {"hop": "from H on metal to a hydroxyl", "saddles_on_the_way": 1, "H_moves_Å": [2.18], "film's_change": {"furthest_move": "O by 0.88 Å", "move_over_0.5_Å": "1 O", "bonds_broken": "1 Ga–O", "bonds_made": "1 Zn–O"}, "saddle": {"its_unstable_mode_moves_most": "H", "hydrogen": [{"nearest_O_Å": 1.426, "next_O_Å": 2.67, "between_those_O_Å": 3.27, "nearest_O's_metals": "Zn at 1.89 Å (4 O), Zn at 1.95 Å (4 O), Zn at 2.08 Å (4 O)", "its_metals": "Ga at 1.77 Å (3 O), Zn at 1.97 Å (3 O)", "Bader_charge_e": -0.1}], "atoms_within_3.5_Å_of_the_moving_H_xyz": "H 0.00 0.00 0.00; O -0.71 -1.07 0.62; Ga -0.24 0.33 -1.72; Zn 1.80 0.37 0.72; Zn -1.90 0.05 1.55; O 0.76 -1.12 -2.30; Zn -1.03 -2.48 -0.70; Zn 0.64 -2.32 1.60; O -1.95 -0.40 -2.09; O 1.59 -0.74 2.30; O 0.30 2.54 1.72; O 3.02 -0.78 -0.27; O -0.50 1.81 -2.78; O 0.71 -3.29 -0.09; In 0.60 3.34 -0.18; Ga 2.54 -1.18 -2.04", "imaginary_wavenumber_cm⁻¹": 1233}, "end": {"hydrogen_is": "a hydroxyl", "hydrogen": [{"nearest_O_Å": 0.984, "next_O_Å": 2.5, "between_those_O_Å": 2.81, "nearest_O's_metals": "Zn at 1.94 Å (4 O), Zn at 1.99 Å (4 O), Zn at 2.18 Å (4 O)", "Bader_charge_e": 0.49}], "trapped_electrons": {"of_the_highest_filled_level": "Ga with 3 O has 20% (and gains 0.76 e), Zn with 3 O has 12% (and gains 0.30 e)", "closest_of_those_metals": "Ga–Zn at 2.95 Å, against 3.37 in the perfect film"}}, "end_over_the_start_eV": {"r²SCAN": 0.64, "HSE06": 0.6, "DD-PBE0": 0.64, "HISS": 0.77, "HSE06, relaxed": 0.6}, "barrier_eV": {"r²SCAN": 1.3, "HSE06": 1.38, "DD-PBE0": 1.43, "HISS": 1.58, "HSE06, relaxed": 1.38}, "barrier's_range_across_methods": {"eV": 0.28, "percent_of_their_mean": 20}, "zero-point_change_eV": -0.07, "rates": {"100 °C": {"prefactor_THz": 240.0, "log10_of_the_rate_per_second": {"r²SCAN": -3.2, "HSE06": -4.3, "DD-PBE0": -5.0, "HISS": -7.0, "HSE06, relaxed": -4.3}, "range_in_decades": 3.8, "H's_rate_over_D's": 3.4}, "250 °C": {"prefactor_THz": 90.0, "log10_of_the_rate_per_second": {"r²SCAN": 1.4, "HSE06": 0.7, "DD-PBE0": 0.1, "HISS": -1.3, "HSE06, relaxed": 0.6}, "range_in_decades": 2.7, "H's_rate_over_D's": 2.1}, "400 °C": {"prefactor_THz": 63.0, "log10_of_the_rate_per_second": {"r²SCAN": 4.1, "HSE06": 3.5, "DD-PBE0": 3.1, "HISS": 2.0, "HSE06, relaxed": 3.5}, "range_in_decades": 2.1, "H's_rate_over_D's": 1.8}}}, {"hop": "from H on metal to a hydroxyl", "saddles_on_the_way": 1, "H_moves_Å": [2.35], "film's_change": {"furthest_move": "Zn by 0.42 Å", "bonds_made": "1 Zn–O"}, "saddle": {"its_unstable_mode_moves_most": "H", "hydrogen": [{"nearest_O_Å": 1.337, "next_O_Å": 2.76, "between_those_O_Å": 2.98, "nearest_O's_metals": "Ga at 1.88 Å (4 O), In at 2.17 Å (4 O), Zn at 2.20 Å (4 O)", "its_metals": "Zn at 1.98 Å (3 O), In at 2.15 Å (4 O)", "Bader_charge_e": 0.03}], "atoms_within_3.5_Å_of_the_moving_H_xyz": "H 0.00 0.00 0.00; O 0.57 1.15 -0.37; Zn -0.27 -1.33 1.44; In -1.17 1.60 0.84; Ga 1.97 1.34 0.88; Ga -2.18 -1.46 -0.80; O 1.39 0.30 2.36; O 1.15 -2.55 0.72; O -2.30 0.11 -1.76; O 1.64 -1.47 -1.91; Ga 0.75 -2.85 -1.07; O -1.45 0.92 2.79; O -1.04 -2.79 -1.38; Zn 1.09 2.23 -2.22; O -2.35 -2.15 0.97; O 3.36 0.26 0.49; Zn 3.15 -1.21 -0.71", "imaginary_wavenumber_cm⁻¹": 1500}, "end": {"hydrogen_is": "a hydroxyl", "hydrogen": [{"nearest_O_Å": 0.978, "next_O_Å": 2.0, "between_those_O_Å": 2.93, "nearest_O's_metals": "Ga at 1.91 Å (4 O), Zn at 2.31 Å (5 O), In at 2.37 Å (4 O)", "Bader_charge_e": 0.59}], "trapped_electrons": {"of_the_highest_filled_level": "In with 4 O has 18% (and gains 0.59 e), Zn with 3 O has 15% (and gains 0.35 e)", "closest_of_those_metals": "In–Zn at 2.77 Å, against 3.23 in the perfect film"}}, "end_over_the_start_eV": {"r²SCAN": 0.19, "HSE06": 0.16, "DD-PBE0": 0.2, "HISS": 0.35, "HSE06, relaxed": 0.16}, "barrier_eV": {"r²SCAN": 1.33, "HSE06": 1.4, "DD-PBE0": 1.48, "HISS": 1.7, "HSE06, relaxed": 1.39}, "barrier's_range_across_methods": {"eV": 0.36, "percent_of_their_mean": 25}, "zero-point_change_eV": -0.1, "rates": {"100 °C": {"prefactor_THz": 12000.0, "log10_of_the_rate_per_second": {"r²SCAN": -2.0, "HSE06": -2.9, "DD-PBE0": -3.9, "HISS": -6.8, "HSE06, relaxed": -2.8}, "range_in_decades": 4.9, "H's_rate_over_D's": 8.5}, "250 °C": {"prefactor_THz": 1600.0, "log10_of_the_rate_per_second": {"r²SCAN": 2.4, "HSE06": 1.7, "DD-PBE0": 1.0, "HISS": -1.1, "HSE06, relaxed": 1.8}, "range_in_decades": 3.5, "H's_rate_over_D's": 2.6}, "400 °C": {"prefactor_THz": 930.0, "log10_of_the_rate_per_second": {"r²SCAN": 5.0, "HSE06": 4.5, "DD-PBE0": 3.9, "HISS": 2.3, "HSE06, relaxed": 4.5}, "range_in_decades": 2.7, "H's_rate_over_D's": 2.0}}}]}], "note_on_the_runs": "A run of rough relaxations has up to four, with the time of all and the steps of the longest.", "run_times": ["rough r²SCAN relaxations of a search, in our DFT code, 9 runs (168 atoms): 361 to 695 s each on 8 vCPUs (AMD EPYC, Intel Xeon).", "rough r²SCAN bands, with their saddles and descents, in our DFT code, 26 runs (168 atoms): 450 to 1,800 s each on 8 vCPUs (AMD EPYC, Intel Xeon).", "r²SCAN saddle search and single point, in our DFT code, 4 runs (168 atoms): 251 to 561 s each on 8 vCPUs (AMD EPYC, Intel Xeon).", "single points in HSE06, DD-PBE0, HISS, with the search for lower states, in our DFT code, 6 runs (168 atoms): 40 to 108 s each on one H200.", "HSE06 saddle search and single point, in our DFT code, 3 runs (168 atoms): 30 to 37 s each on one H200.", "r²SCAN relaxation and single point, in our DFT code, 3 runs (168 atoms): 202 to 288 s each on 8 vCPUs (AMD EPYC).", "HSE06 relaxation and single point, in our DFT code, 3 runs (168 atoms): 21 to 28 s each on one H200.", "the whole cell's rough r²SCAN force constants, by finite differences, in our DFT code, 4 runs (168 atoms): 157 to 206 s each on one H200."]}